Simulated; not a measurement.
{"material": "R-3m Sb₂Te₃(0001) on R-3m Ge₄As₂Te₇(0001)", "family": "junctions of semiconductors and insulators", "design": {"substrate": "Ge4As2Te7", "film": "Sb2Te3", "fit": 1}, "method": "One abrupt interface between two stoichiometric slabs in vacuum, at 0 K, with the film strained to the substrate. Indices are on the axes of each space group's standard setting. Each crystal was relaxed beforehand in r²SCAN+rVV10 in VASP. The learned potential PET-MAD ranked its faces and endings, and with D3 chose the arrangement, and but for magnetic metals and some other magnets set the film's thinning and inner displacements and each slab's far face, which DFT holds as they are. r²SCAN+rVV10 in our DFT code (PAW, 480 eV, dipole correction) relaxed up to 6 Å on each side of the interface, and the same atoms of each slab alone, for up to three pairs of endings. The values are those of the pair with the highest work of separation less the cost of its two cuts, which is the potential's less what the bare slabs gain in DFT. Band edges are those of the unstrained bulk crystals in HSE06, plus any spin–orbit shift, lined up by the atoms' potentials in each slab's middle, and followed to the interface along any field there. The spin–orbit shifts of Ge₄As₂Te₇ and Sb₂Te₃ are HSE06's own, on that build. They're how far the whole zone's edges move, against the mean potential, when the coupling is turned on.", "check_against_measurements": {"summary": "The valence offsets were compared with published measurements on 103 pairs, whatever face was measured, and the conduction offsets on 40, many of them derived from measured gaps. They were 0.91 and 0.93 eV off (root mean square). Half of the valence offsets were within 0.38 eV, but 19 missed by over 1 eV, and the worst by 3.9 eV. Sorted afterwards, those with a face that is said to be made neutral by a partly filled plane, or with a warning of a field, did no better than predicting no change, and those with a gap of over 6 eV were about 1.2 eV off. The work and the dipole are unchecked. About a fifth of the library was added after this comparison: most of its magnets, ordered alloys and semimetals, every crystal of over 24 atoms, and those with Pr, Nd or a noble gas.", "properties": {"valence offset": {"bar": "missed, with a mean error in a change of 0.92 eV, against a bar of 0.35 and 1.76 for predicting no change", "least_change_taken_as_resolved": "0.95 eV"}, "conduction offset": {"bar": "missed, with a mean error in a change of 0.70 eV, against a bar of 0.35 and 1.42 for predicting no change", "least_change_taken_as_resolved": "0.95 eV"}}}, "known_limit": "Our DFT code often warns that a k-mesh, which is shifted off Γ, lacks the crystal's symmetry. For 107 bulk crystals with that warning, the HSE06 gaps were within 0.1 eV of VASP's. Its effect on the slabs is untested.", "warnings": ["Nothing tests how far the two crystals would react in time, or whether this interface could be grown. Other faces, endings or oxygen contents can give very different values."], "caution": "Some of these results are doubtful; see the notes after them.", "substrate": {"formula": "Ge4As2Te7", "space_group": "R-3m", "lattice_lengths_A": [4.142, 4.142, 70.963], "face": "(0001)", "cells_in_the_ending": 1, "outer_planes_before_relaxing": "Te, As at 1.5 Å", "on_the_relaxed_bare_face": "each element's outermost atom lies at a depth of 0.0 Å for Te, 1.5 Å for As and 5.1 Å for Ge", "hse06_gap_eV": 0.12, "r2scan_rvv10_gap_without_spin_orbit_coupling_eV": 0.11, "spin_orbit_coupling_included": true, "bare_ionisation_energy_eV": 4.48, "bare_electron_affinity_eV": 4.36}, "film": {"formula": "Sb2Te3", "space_group": "R-3m", "lattice_lengths_A": [4.282, 4.282, 31.137], "face": "(0001)", "cells_in_the_ending": 1, "outer_planes_before_relaxing": "Te, Sb at 1.7 Å", "on_the_relaxed_bare_face": "each element's outermost atom lies at a depth of 0.0 Å for Te and 1.8 Å for Sb", "note": "The lattice lengths are the unstrained crystal's, and the bare levels the strained film's.", "hse06_gap_eV": null, "r2scan_rvv10_gap_without_spin_orbit_coupling_eV": 0.32, "spin_orbit_coupling_included": true, "bare_ionisation_energy_eV": null, "bare_electron_affinity_eV": null}, "fit": "1 cell of Sb₂Te₃(0001) on 1 of Ge₄As₂Te₇(0001), with [11-20] along [1-210], in 14.9 Å² and 28 atoms; the film is strained by −3.3% and −3.3% in the plane and +3.4% along its normal", "values": {"valence_offset_eV": null, "conduction_offset_eV": null, "work_of_separation_J_per_m2": 0.35, "shortest_distance_across_A": 3.87, "interface_dipole_eV": -0.07, "alignment": null}, "standard_errors": {}, "definitions": {"valence_offset_eV": "The film's valence edge less the substrate's.", "conduction_offset_eV": "The film's conduction edge less the substrate's.", "work_of_separation_J_per_m2": "The energy to part the interface into two relaxed slabs, with the film still strained.", "shortest_distance_across_A": "The shortest distance between an atom of the substrate and one of the film.", "interface_dipole_eV": "How far joining raises the film's levels against the substrate's, from where a common vacuum level puts them."}, "search": ["the learned potential PET-MAD, with D3's dispersion, relaxed 32 placings, and has a work of separation of 0.35 J/m² for this one", "Ge₄As₂Te₇ ends, before relaxing and in one cell of its face, in Te, As at 1.5 Å", "Sb₂Te₃ ends, before relaxing and in one cell of its face, in Te, Sb at 1.7 Å"], "other_endings": [], "bonding": "shortest distance across 3.87 Å (Te–Te, the film's atom first); contacts within 1.17 times their covalent radii and 0.7 Å of both atoms' shortest: none", "structure": {"cell_A": [[4.142, 0.0, 0.0], [-2.071, 3.587, 0.0], [0.0, 0.0, 67.2]], "symbols": "Te As Te Ge Te Ge Te Ge Te Ge Te As Te Te Sb Te Sb Te Te Sb Te Sb Te Te Sb Te Sb Te", "substrate_atoms": 13, "positions_from_the_learned_potential_A": [[0.0, 0.0, 7.22], [0.0, 2.39, 8.75], [2.08, 1.2, 10.59], [0.0, 0.0, 12.25], [0.0, 2.39, 14.05], [2.07, 1.2, 15.76], [0.0, 0.0, 17.52], [0.0, 2.39, 19.28], [2.07, 1.2, 21.0], [2.07, 3.59, 22.79], [-0.0, 2.39, 24.46], [2.07, 1.19, 26.31], [4.13, 0.01, 27.84], [4.1, 0.01, 59.98], [2.03, 1.21, 58.23], [-0.04, 2.41, 56.19], [4.1, 0.01, 54.15], [2.03, 1.21, 52.4], [-0.04, 2.41, 49.26], [4.1, 0.02, 47.5], [2.03, 1.21, 45.46], [-0.04, 2.41, 43.42], [4.1, 0.02, 41.66], [2.03, 1.21, 38.53], [-0.04, 2.41, 36.77], [4.1, 0.02, 34.73], [2.04, 1.21, 32.7], [-0.04, 2.41, 30.94]], "relaxed_positions_A": [[0.0, 0.0, 7.22], [0.0, 2.39, 8.75], [2.08, 1.2, 10.59], [0.0, 0.0, 12.25], [0.0, 2.39, 14.05], [2.07, 1.2, 15.76], [0.0, 0.0, 17.52], [0.0, 2.39, 19.28], [2.07, 1.2, 21.0], [2.07, 3.59, 22.79], [0.01, 2.39, 24.48], [2.06, 1.2, 26.32], [4.15, -0.01, 27.85], [4.11, 0.01, 59.97], [2.04, 1.21, 58.22], [-0.03, 2.4, 56.18], [4.11, 0.01, 54.14], [2.04, 1.21, 52.39], [-0.03, 2.4, 49.25], [4.11, 0.01, 47.5], [2.04, 1.21, 45.45], [-0.03, 2.4, 43.41], [4.11, 0.01, 41.65], [2.04, 1.21, 38.52], [-0.03, 2.4, 36.76], [4.11, 0.01, 34.72], [2.03, 1.21, 32.68], [-0.03, 2.41, 30.93]], "largest_force_eV_per_A": 0.019}, "notes_on_the_results": {"warnings": ["Spin–orbit coupling may close or invert Ge₄As₂Te₇'s gap, so its edges may be out by a few tenths of an eV.", "Over the whole zone, and with spin–orbit coupling, HSE06 leaves Sb₂Te₃ next to no gap, so it has no band edges to line up.", "The comparison with measurements had no search of the whole zone, and took every spin–orbit shift from r²SCAN, so it doesn't test how the edges of Ge₄As₂Te₇ are found here."], "why_null": "Values of hse06_gap_eV, bare_ionisation_energy_eV, bare_electron_affinity_eV, valence_offset_eV, conduction_offset_eV and alignment that aren't known to be sound are left out."}, "run_times": ["structure search with the learned potential PET-MAD and D3 (28 atoms): 82 s on 16 vCPUs (AMD EPYC).", "r²SCAN+rVV10 potentials and edges of a bulk crystal in our DFT code, 2 runs (5 to 13 atoms): 5 to 8 s each on 16 vCPUs (AMD EPYC).", "HSE06 band edges of a bulk crystal in our DFT code, 2 runs (5 to 13 atoms): 10 to 43 s each on 16 vCPUs (AMD EPYC).", "r²SCAN+rVV10 relaxation of a slab in our DFT code, 3 runs (13 to 28 atoms): 21 to 53 s each on 16 vCPUs (AMD EPYC).", "r²SCAN+rVV10 single point of a slab in our DFT code, 3 runs (13 to 28 atoms): 9 to 46 s each on 16 vCPUs (AMD EPYC, Intel Xeon).", "HSE06 band edges of Ge₄As₂Te₇, at listed points and over the zone, in our DFT code (13 atoms): 103 s on 16 vCPUs (AMD EPYC).", "HSE06 band edges of Ge₄As₂Te₇ over the zone, without and with spin–orbit coupling, each started from r²SCAN, in our DFT code (13 atoms): 436 s on 16 vCPUs (Intel Xeon).", "HSE06 band edges of Sb₂Te₃, at listed points and over the zone, in our DFT code (5 atoms): 10 s on 16 vCPUs (AMD EPYC).", "HSE06 band edges of Sb₂Te₃ over the zone, without and with spin–orbit coupling, each started from r²SCAN, in our DFT code (5 atoms): 398 s on 16 vCPUs (Intel Xeon)."]}